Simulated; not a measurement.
{"formula": "La2Ni4AgAs3", "space_group": "P-4m2", "property": "plasma frequency and Fermi velocity", "method": {"name": "r²SCAN", "program": "Our DFT code and BoltzTraP2 26.3.1", "known_error": "In our tests on 28 metals, its plasma frequencies missed the measured ones by 13% in the median and were mostly too high, most of all in the magnets Fe and FeSn, at 1.7 and 2.6 times the measured."}, "notes": ["BoltzTraP2 interpolated the bands from 300 irreducible k-points. The sums over the Fermi surface are at 300 K, without spin–orbit coupling. The plasma frequency is Drude's, unscreened. All electrons are taken to have one mean free path λ, which isn't calculated. Correlations that make electrons heavier are left out."], "structure": {"cell": {"a": 4.225, "c": 9.671}, "sites": [["La", "2g", 0, 0.5, 0.24], ["Ni", "1a", 0, 0, 0], ["Ni", "1b", 0.5, 0.5, 0], ["Ni", "2g", 0, 0.5, 0.6317], ["Ag", "1c", 0.5, 0.5, 0.5], ["As", "1d", 0, 0, 0.5], ["As", "2g", 0, 0.5, 0.8743]], "relaxed_in": "r²SCAN", "starting_structure": "a guess, made by putting other elements into a known structure and scaling its cell"}, "values": {"plasma_frequency_eV": 3.24, "rms_fermi_velocity_1e5_m_per_s": 3.9, "resistivity_times_mean_free_path_1e-16_ohm_m2": 19.7, "lowest_plasma_frequency_eV": 1.83, "highest_plasma_frequency_eV": 3.75, "resistivity_times_mean_free_path_along_best_axis_1e-16_ohm_m2": 14.9, "resistivity_times_mean_free_path_along_worst_axis_1e-16_ohm_m2": 55.5}, "ground_state": {"method": "r²SCAN", "program": "our DFT code", "energy_above_hull_meV_per_atom": 78, "magnetic_order": "none"}, "repeats": [{"of": "a sum over the Fermi surface", "report": ["Fermi surface at 300 K, on the structure that our DFT code relaxed, by BoltzTraP2 on VASP's bands in r²SCAN without spin–orbit coupling.", "The plasma frequency is 3.75 eV in the ab plane and 1.83 along c, with a root mean square of 3.24. The root-mean-square velocity is 3.90 × 10⁵ m/s. On its own k-mesh and at 300 K, this sum has 0.46 states per eV and atom at the Fermi level.", "With one mean free path for all electrons, the resistivity times that path is 14.9 × 10⁻¹⁶ Ω m² in the ab plane and 55.5 along c, with a harmonic mean of 19.7.", "Each run chooses its own uniform k-mesh, which here has 3,240 points, so part of any difference from another run may be the mesh's."], "run_times": {"this_calculation": ["BoltzTraP2, band interpolation and Boltzmann transport, 3 runs (10 atoms, 7 bands): from 4 s (300 irreducible k-points) to 5 s (126 irreducible k-points) on 4 vCPUs (AMD EPYC), summing to 14 s."]}}], "notes_on_the_results": {"notes": ["The plasma frequency is 3.75 eV in the ab plane and 1.83 along c, with a root mean square of 3.24. On their own k-mesh, these sums have 0.46 states per eV and atom at the Fermi level.", "The resistivity times λ is 14.9 × 10⁻¹⁶ Ω m² in the ab plane and 55.5 along c, with a harmonic mean of 19.7."]}, "run_times": {"this_property": ["Our DFT code, r²SCAN single point with band energies (10 atoms, 256 k-points, bands at 56 k-points): 35 s on 4 vCPUs (Intel Xeon).", "Our DFT code, r²SCAN single point with band energies, 4 runs (10 atoms, 256 k-points): from 15 s (bands at 126 k-points) to 40 s (bands at 320 k-points) on 16 vCPUs (AMD EPYC), summing to 1.7 min.", "BoltzTraP2, band interpolation and Boltzmann transport, 3 runs (10 atoms, 7 bands): from 4 s (56 irreducible k-points) to 5 s (300 irreducible k-points) on 4 vCPUs (Intel Xeon), summing to 13 s.", "Together these used 31 vCPU-minutes."]}}